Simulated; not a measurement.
{"formula": "La2SiAt2", "space_group": "P-3m1", "property": "band gap", "method": {"name": "HSE06, without phonons or spin–orbit coupling, but for the values that name the coupling", "program": "dft", "known_error": "We have no test against measurement on compounds of Po or At, and in our tests on 56 of Tl, Pb or Bi, HSE06 without spin–orbit coupling missed the measured gap by 0.5 eV on average, and was usually too wide."}, "notes": ["The change that spin–orbit coupling makes to the gap is from HSE06 made self-consistent with it.", "The gap with the coupling is the one to compare with measurement.", "In our tests on 16 gaps under 4 eV, HSE06 with the coupling was 0.2 eV narrower than measured on average, and it can be 1 eV narrower in an ionic crystal.", "The remaining notes are on the crystal's structure and ground state.", "Nearly all the compounds of At from which the hull is built are copies of like elements' compounds, so a missing competing phase is likelier than usual.", "Spin–orbit coupling, left out unless a result names it, is strong in At. In our r²SCAN tests it raised four astatides' formation energies by 0.2 eV per At atom, lowered KAtF₄'s by as much, and narrowed the astatides' gaps by up to 0.9 eV.", "The ground state's two gaps alone don't show whether spin–orbit coupling has inverted the bands."], "caution": "Some of these results are doubtful; see the notes after them.", "structure": {"cell": {"a": 4.482, "c": 11.177}, "sites": [["La", "2d", "1/3", "2/3", 0.1494], ["Si", "1a", 0, 0, 0], ["At", "2d", "1/3", "2/3", 0.6548]], "relaxed_in": "r²SCAN+rVV10", "starting_structure": "a guess, made by putting other elements into another crystal's structure, with its cell estimated from like compounds, by learned potentials and a fit to DFT's volumes"}, "values": {"band_gap_eV": 0.57, "gap_type": "indirect", "valence_top_at": "Γ", "conduction_bottom_at": "M", "least_direct_gap_eV": 0.68, "least_direct_gap_at": "M", "band_gap_with_spin_orbit_eV": 0.29, "least_direct_gap_with_spin_orbit_eV": 0.62}, "ground_state": {"method": "r²SCAN+rVV10", "program": "dft", "energy_above_hull_meV_per_atom": 7, "band_gap_eV": 0.44, "band_gap_with_spin_orbit_eV": 0.22, "magnetic_order": "none"}, "notes_on_the_results": {"notes": ["In so narrow a gap the coupling may have inverted the bands, which this calculation doesn't check."]}, "run_times": {"this_property": ["HSE06 single point (5 atoms, 72 k-points): 27 s on 16 vCPUs (Intel Xeon).", "HSE06+SOC single point (5 atoms, 72 k-points): 3.6 min on 16 vCPUs (Intel Xeon).", "HSE06+SOC single point with band energies (5 atoms, 72 k-points, bands at 5 k-points): 5.0 min on 16 vCPUs (AMD EPYC).", "Together these used 2.4 vCPU-hours."]}}